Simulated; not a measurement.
{"material": "Cmcm ScGe(111) on Pnma YF₃(010)", "family": "metals on semiconductors and insulators", "design": {"substrate": "YF3", "film": "ScGe", "fit": 1}, "method": "One abrupt interface between two stoichiometric slabs in vacuum, at 0 K, with the film strained to the substrate. Indices are on the axes of each space group's standard setting. Each crystal was relaxed beforehand in r²SCAN+rVV10 in VASP. The learned potential PET-MAD ranked its faces and endings, and with D3 chose the arrangement, and but for magnetic metals and some other magnets set the film's thinning and inner displacements and each slab's far face, which DFT holds as they are. r²SCAN+rVV10 in our DFT code (PAW, 480 eV, dipole correction) relaxed up to 6 Å on each side of the interface, and the same atoms of each slab alone, for up to three pairs of endings. The values are those of the pair with the highest work of separation less the cost of its two cuts, which is the potential's less what the bare slabs gain in DFT. Band edges are those of the unstrained bulk crystals in HSE06, plus any spin–orbit shift from r²SCAN in VASP, lined up by the atoms' potentials in each slab's middle, and followed to the interface along any field there.", "check_against_measurements": {"summary": "The barriers were compared with published measurements on 249 pairs, whatever face was measured and with a pair's two barriers related by its measured gap, and were 0.45 eV off for electrons and 0.53 for holes (root mean square), with the largest misses on wide gaps. Their differences between two substrates under one metal beat predicting none, though for electrons only narrowly without the gaps of over 5 eV, but those between two metals on one substrate didn't: they were 0.44 eV off against 0.38, though 70% of those measured at 0.2 eV or more had the right sign. The works were compared with those of 62 pairs, mostly from liquid drops on ceramics or glass and then raised by 28% (the median by which the solid metals' calculated surface energies exceed their liquids' measured surface tensions), and were 0.76 J/m² too high on average, most of all on nitrides, SiC and diamond, and their differences were worse than predicting none (1.04 against 0.54 J/m²). The dipole is unchecked. Where two metals' barriers were calculated to differ by 0.65 eV or more, the measured difference was typically a third of that, so a ranking of metals is the calculation's, and may not hold in real contacts. The 25 electron barriers that were calculated at 0.6 eV or less, with 1.5 eV or more for holes, were 0.5 eV too low on average. About a fifth of the library was added after this comparison: most of its magnets, ordered alloys and semimetals, every crystal of over 24 atoms, and those with Pr, Nd or a noble gas. Eleven electron barriers with those metals, seven of them Cr's, were then 0.77 eV off, or 0.43 without Cr on BN, which was 2.2 eV too low. Three more were stopped unfinished.", "properties": {"electron barrier": {"bar": "missed, with an error in a change of substrate of 0.63 eV, against a bar of 0.40 and 1.31 for predicting no change", "least_change_taken_as_resolved": "0.65 eV"}, "hole barrier": {"bar": "missed, with an error in a change of substrate of 0.80 eV, against a bar of 0.40 and 1.71 for predicting no change", "least_change_taken_as_resolved": "0.8 eV"}}, "failed": {"a barrier's change between two metals on one substrate": "an error of 0.44 eV, against a bar of 0.40 and 0.38 for predicting no change", "work of separation": "an error in a change of 1.04 J/m², against a bar of 0.45 and 0.54 for predicting no change"}}, "known_limit": "Against measurements of liquid metals on crystals with a gap, this method's works of separation did worse than predicting no change. They are those of ideal, clean faces, and can be many times the measured ones, above all on diamond, SiC and nitrides.", "warnings": ["Nothing tests how far the two crystals would react in time, or whether this interface could be grown. Other faces, endings or oxygen contents can give very different values."], "substrate": {"formula": "YF3", "space_group": "Pnma", "lattice_lengths_A": [6.37, 6.835, 4.34], "face": "(010)", "cells_in_the_ending": 1, "outer_planes_before_relaxing": "F₂, Y₂F₂ at 1.3 Å, F₂ at 2.6 Å", "on_the_relaxed_bare_face": "each element's outermost atom lies at a depth of 0.0 Å for F and 1.3 Å for Y", "hse06_gap_eV": 10.31, "r2scan_rvv10_gap_without_spin_orbit_coupling_eV": 8.72, "spin_orbit_coupling_included": true, "bare_ionisation_energy_eV": 10.79, "bare_electron_affinity_eV": 0.48}, "film": {"formula": "ScGe", "space_group": "Cmcm", "lattice_lengths_A": [4.009, 10.064, 3.758], "face": "(111)", "cells_in_the_ending": 1, "outer_planes_before_relaxing": "ScGe, ScGe at 0.8 Å, ScGe at 2.7 Å", "on_the_relaxed_bare_face": "each element's outermost atom lies at a depth of 0.0 Å for Ge and 0.3 Å for Sc", "note": "The lattice lengths are the unstrained crystal's, and the bare levels the strained film's.", "bare_work_function_eV": 4.21}, "fit": "2 cells of ScGe(111) on 2 of YF₃(010), with [11-2] along [100], in 55.3 Å² and 136 atoms; the film is strained by +0.0% and −3.5% in the plane and +0.9% along its normal", "values": {"electron_barrier_eV": 3.06, "hole_barrier_eV": 7.26, "work_of_separation_J_per_m2": 0.84, "shortest_distance_across_A": 2.11, "interface_dipole_eV": 0.68}, "standard_errors": {}, "definitions": {"electron_barrier_eV": "The substrate's conduction edge less the Fermi level.", "hole_barrier_eV": "The Fermi level less the substrate's valence edge.", "work_of_separation_J_per_m2": "The energy to part the interface into two relaxed slabs, with the film still strained.", "shortest_distance_across_A": "The shortest distance between an atom of the substrate and one of the film.", "interface_dipole_eV": "How far joining raises the film's levels against the substrate's, from where a common vacuum level puts them."}, "search": ["the learned potential PET-MAD, with D3's dispersion, relaxed 32 placings, and has a work of separation of 1.04 J/m² for this one", "YF₃ ends, before relaxing and in one cell of its face, in F₂, Y₂F₂ at 1.3 Å, F₂ at 2.6 Å", "ScGe ends, before relaxing and in one cell of its face, in ScGe, ScGe at 0.8 Å, ScGe at 2.7 Å"], "other_endings": [], "bonding": "shortest distance across 2.11 Å (Sc–F, the film's atom first); contacts within 1.17 times their covalent radii and 0.7 Å of both atoms' shortest: Sc–F 7.2 per nm² at 2.11–2.42 Å, Ge–Y 3.6 per nm² at 3.24–3.30 Å", "structure": {"cell_A": [[0.0, 6.37, 0.0], [-8.679, 0.0, 0.0], [0.0, 0.0, 48.0]], "symbols": "F F Y Y F F F F F F Y Y F F F F F F Y Y F F F F F F Y Y F F F F F F Y Y F F F F F F Y Y F F F F F F Y Y F F F F F F Y Y F F F F F F Y Y F F F F F F Y Y F F F F F F Y Y F F F F F F Y Y F F F F Ge Sc Sc Ge Ge Sc Sc Ge Ge Sc Sc Ge Ge Sc Sc Ge Ge Sc Sc Ge Ge Sc Sc Ge Ge Sc Sc Ge Ge Sc Sc Ge Ge Sc Sc Ge Ge Sc Sc Ge", "substrate_atoms": 96, "positions_from_the_learned_potential_A": [[-1.57, 4.19, 7.44], [-0.6, 1.01, 7.44], [-0.34, 5.56, 8.71], [-1.83, 2.38, 8.71], [-3.89, 3.32, 8.67], [-2.61, 0.13, 8.67], [-0.55, 1.05, 10.03], [-1.62, 4.24, 10.03], [-3.82, 5.33, 10.86], [-2.69, 2.14, 10.86], [-4.07, 0.84, 12.15], [-2.45, 4.02, 12.15], [-0.37, 3.05, 12.16], [-1.8, 6.23, 12.16], [-2.68, 2.13, 13.44], [-3.83, 5.31, 13.44], [-1.66, 4.24, 14.3], [-0.51, 1.06, 14.3], [-0.27, 5.54, 15.58], [-1.9, 2.35, 15.58], [-3.97, 3.32, 15.58], [-2.54, 0.13, 15.58], [-0.51, 1.06, 16.86], [-1.66, 4.24, 16.86], [-3.83, 5.31, 17.72], [-2.68, 2.13, 17.72], [-4.07, 0.83, 19.0], [-2.44, 4.02, 19.0], [-0.37, 3.05, 19.0], [-1.8, 6.24, 19.0], [-2.68, 2.13, 20.28], [-3.83, 5.31, 20.28], [-1.66, 4.24, 21.14], [-0.51, 1.06, 21.14], [-0.27, 5.52, 22.38], [-1.92, 2.34, 22.4], [-3.98, 3.31, 22.44], [-2.53, 0.13, 22.45], [-0.51, 1.06, 23.71], [-1.69, 4.26, 23.7], [-3.82, 5.31, 24.63], [-2.71, 2.14, 24.61], [-4.09, 0.83, 25.87], [-2.43, 4.04, 25.86], [-0.4, 3.11, 25.73], [-1.73, 6.25, 25.95], [-2.67, 2.12, 27.11], [-3.74, 5.33, 27.21], [-5.91, 4.19, 7.44], [-4.94, 1.01, 7.44], [-4.68, 5.56, 8.71], [-6.17, 2.38, 8.71], [-8.23, 3.32, 8.67], [-6.95, 0.13, 8.67], [-4.89, 1.05, 10.03], [-5.96, 4.24, 10.03], [-8.16, 5.33, 10.86], [-7.03, 2.14, 10.86], [-8.41, 0.84, 12.15], [-6.79, 4.02, 12.15], [-4.71, 3.05, 12.16], [-6.14, 6.23, 12.16], [-7.02, 2.13, 13.44], [-8.17, 5.31, 13.44], [-6.0, 4.24, 14.3], [-4.85, 1.06, 14.3], [-4.61, 5.54, 15.58], [-6.24, 2.35, 15.58], [-8.31, 3.32, 15.58], [-6.88, 0.13, 15.58], [-4.85, 1.06, 16.86], [-6.0, 4.24, 16.86], [-8.17, 5.31, 17.72], [-7.02, 2.13, 17.72], [-8.41, 0.83, 19.0], [-6.78, 4.02, 19.0], [-4.71, 3.05, 19.0], [-6.14, 6.24, 19.0], [-7.02, 2.13, 20.28], [-8.17, 5.31, 20.28], [-6.0, 4.24, 21.14], [-4.85, 1.06, 21.14], [-4.59, 5.53, 22.39], [-6.24, 2.33, 22.37], [-8.31, 3.31, 22.47], [-6.87, 0.12, 22.46], [-4.83, 1.06, 23.71], [-6.0, 4.22, 23.71], [-8.18, 5.32, 24.6], [-6.98, 2.1, 24.61], [-8.41, 0.86, 25.79], [-6.81, 4.0, 25.78], [-4.78, 3.06, 25.98], [-6.09, 6.23, 25.76], [-7.44, 2.27, 27.26], [-7.83, 5.47, 27.17], [-7.58, 5.26, 40.56], [-1.42, 4.03, 40.24], [-5.03, 4.04, 39.69], [-7.53, 2.91, 39.76], [-0.62, 3.2, 37.77], [-7.43, 5.17, 37.7], [-6.64, 2.06, 37.07], [-4.74, 4.0, 36.94], [-6.6, 4.38, 35.15], [-0.36, 3.15, 35.03], [-8.24, 0.04, 34.4], [-6.34, 2.0, 34.27], [-8.19, 2.37, 32.45], [-6.3, 4.32, 32.37], [-1.19, 4.38, 31.76], [-7.99, 6.35, 31.68], [-5.47, 3.47, 29.67], [-7.93, 2.3, 29.6], [-7.25, 5.51, 29.21], [-1.11, 4.22, 29.02], [-3.24, 2.07, 40.56], [-5.76, 0.84, 40.24], [-0.69, 0.85, 39.69], [-3.19, 6.09, 39.76], [-4.96, 0.02, 37.77], [-3.09, 1.98, 37.7], [-2.3, 5.24, 37.07], [-0.4, 0.82, 36.94], [-2.26, 1.2, 35.15], [-4.7, 6.33, 35.03], [-3.9, 3.23, 34.4], [-2.0, 5.18, 34.27], [-3.85, 5.55, 32.43], [-1.96, 1.14, 32.38], [-5.52, 1.2, 31.73], [-3.65, 3.16, 31.68], [-1.11, 0.28, 29.69], [-3.6, 5.43, 29.51], [-2.89, 2.28, 29.2], [-5.35, 1.04, 28.98]], "relaxed_positions_A": [[-1.57, 4.19, 7.44], [-0.6, 1.01, 7.44], [-0.34, 5.56, 8.71], [-1.83, 2.38, 8.71], [-3.89, 3.32, 8.67], [-2.61, 0.13, 8.67], [-0.55, 1.05, 10.03], [-1.62, 4.24, 10.03], [-3.82, 5.33, 10.86], [-2.69, 2.14, 10.86], [-4.07, 0.84, 12.15], [-2.45, 4.02, 12.15], [-0.37, 3.05, 12.16], [-1.8, 6.23, 12.16], [-2.68, 2.13, 13.44], [-3.83, 5.31, 13.44], [-1.66, 4.24, 14.3], [-0.51, 1.06, 14.3], [-0.27, 5.54, 15.58], [-1.9, 2.35, 15.58], [-3.97, 3.32, 15.58], [-2.54, 0.13, 15.58], [-0.51, 1.06, 16.86], [-1.66, 4.24, 16.86], [-3.83, 5.31, 17.72], [-2.68, 2.13, 17.72], [-4.07, 0.83, 19.0], [-2.44, 4.02, 19.0], [-0.37, 3.05, 19.0], [-1.8, 6.24, 19.0], [-2.68, 2.13, 20.28], [-3.83, 5.31, 20.28], [-1.66, 4.24, 21.14], [-0.51, 1.06, 21.14], [-0.28, 5.54, 22.41], [-1.91, 2.36, 22.44], [-3.97, 3.33, 22.4], [-2.54, 0.15, 22.41], [-0.51, 1.06, 23.69], [-1.69, 4.27, 23.68], [-3.8, 5.33, 24.59], [-2.72, 2.16, 24.58], [-4.1, 0.83, 25.9], [-2.42, 4.05, 25.89], [-0.41, 3.09, 25.66], [-1.73, 6.25, 25.89], [-2.65, 2.12, 27.08], [-3.77, 5.34, 27.18], [-5.91, 4.19, 7.44], [-4.94, 1.01, 7.44], [-4.68, 5.56, 8.71], [-6.17, 2.38, 8.71], [-8.23, 3.32, 8.67], [-6.95, 0.13, 8.67], [-4.89, 1.05, 10.03], [-5.96, 4.24, 10.03], [-8.16, 5.33, 10.86], [-7.03, 2.14, 10.86], [-8.41, 0.84, 12.15], [-6.79, 4.02, 12.15], [-4.71, 3.05, 12.16], [-6.14, 6.23, 12.16], [-7.02, 2.13, 13.44], [-8.17, 5.31, 13.44], [-6.0, 4.24, 14.3], [-4.85, 1.06, 14.3], [-4.61, 5.54, 15.58], [-6.24, 2.35, 15.58], [-8.31, 3.32, 15.58], [-6.88, 0.13, 15.58], [-4.85, 1.06, 16.86], [-6.0, 4.24, 16.86], [-8.17, 5.31, 17.72], [-7.02, 2.13, 17.72], [-8.41, 0.83, 19.0], [-6.78, 4.02, 19.0], [-4.71, 3.05, 19.0], [-6.14, 6.24, 19.0], [-7.02, 2.13, 20.28], [-8.17, 5.31, 20.28], [-6.0, 4.24, 21.14], [-4.85, 1.06, 21.14], [-4.6, 5.54, 22.43], [-6.23, 2.34, 22.4], [-8.3, 3.32, 22.44], [-6.88, 0.13, 22.43], [-4.83, 1.07, 23.68], [-6.0, 4.22, 23.69], [-8.18, 5.32, 24.57], [-6.99, 2.1, 24.58], [-8.41, 0.86, 25.8], [-6.8, 3.99, 25.79], [-4.77, 3.06, 25.92], [-6.08, 6.22, 25.68], [-7.44, 2.29, 27.2], [-7.8, 5.47, 27.13], [-7.6, 5.26, 40.5], [-1.44, 4.03, 40.19], [-5.05, 4.04, 39.63], [-7.55, 2.91, 39.7], [-0.64, 3.2, 37.72], [-7.45, 5.17, 37.64], [-6.66, 2.06, 37.02], [-4.76, 4.0, 36.88], [-6.62, 4.38, 35.1], [-0.38, 3.15, 34.98], [-8.25, 0.04, 34.34], [-6.35, 2.0, 34.22], [-8.2, 2.35, 32.41], [-6.32, 4.29, 32.3], [-1.2, 4.35, 31.66], [-8.0, 6.32, 31.62], [-5.45, 3.45, 29.61], [-7.92, 2.29, 29.58], [-7.23, 5.5, 29.18], [-1.12, 4.26, 28.91], [-3.26, 2.07, 40.5], [-5.78, 0.84, 40.19], [-0.71, 0.85, 39.63], [-3.21, 6.09, 39.7], [-4.98, 0.02, 37.72], [-3.11, 1.99, 37.64], [-2.32, 5.24, 37.02], [-0.42, 0.82, 36.88], [-2.28, 1.2, 35.1], [-4.72, 6.33, 34.98], [-3.92, 3.23, 34.34], [-2.01, 5.18, 34.22], [-3.85, 5.53, 32.39], [-1.97, 1.11, 32.31], [-5.52, 1.17, 31.65], [-3.66, 3.13, 31.63], [-1.1, 0.26, 29.62], [-3.6, 5.43, 29.5], [-2.87, 2.26, 29.17], [-5.34, 1.07, 28.89]], "largest_force_eV_per_A": 0.02}, "run_times": ["structure search with the learned potential PET-MAD and D3 (136 atoms): 300 s on 16 vCPUs (AMD EPYC).", "r²SCAN+rVV10 potentials and edges of a bulk crystal in our DFT code (16 atoms): 5 s on 16 vCPUs (AMD EPYC).", "HSE06 band edges of a bulk crystal in our DFT code (16 atoms): 9 s on 16 vCPUs (Intel Xeon).", "r²SCAN+rVV10 relaxation of a slab in our DFT code, 3 runs (40 to 136 atoms): 48 to 491 s each on 16 vCPUs (AMD EPYC).", "r²SCAN+rVV10 single point of a slab in our DFT code, 3 runs (40 to 136 atoms): 52 to 352 s each on 16 vCPUs (AMD EPYC)."]}